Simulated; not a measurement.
{"formula": "AgAs15", "space_group": "P-1", "property": "effective masses", "method": {"name": "r²SCAN+rVV10 without spin–orbit coupling or phonons, as the bare bands' conductivity masses, averaged over each edge's carriers at 300 K", "program": "The DFT code and BoltzTraP2 26.3.1", "known_error": "In our tests against HSE06 with spin–orbit coupling, r²SCAN's mean masses were 8% off for the electrons of 12 semiconductors and 13% off for the holes of nine, which were mostly too light."}, "notes": ["A carrier's mass is the harmonic mean over directions.", "The distance to the next band is the least at one k-point, among the states within 0.1 eV of the edge.", "Coordinates of k are in the reciprocal axes of the conventional cell."], "caution": "The crystal's structure or ground state is in some doubt; see the notes after the results.", "values": {"electron_mass_mₑ": 0.48, "electron_masses_by_direction_mₑ": {"at 21° from [1−10]": 0.22, "at 12° from the normal to the ab plane": 0.78, "at 6° from [110]": 2.2}, "electron_mass_within_layers_mₑ": 0.41, "electron_density_of_states_mass_mₑ": 0.67, "effective_density_of_conduction_states_at_300_K_per_cm3": 1.4e+19, "conduction_bottom_at": "zone-boundary point k = (0.5, −0.5, 0)", "distance_to_the_next_conduction_band_eV": 0.27, "hole_mass_mₑ": 0.41, "hole_masses_by_direction_mₑ": {"at 17° from [1−10]": 0.17, "at 3° from [110]": 0.96, "at 9° from the normal to the ab plane": 1.9}, "hole_mass_within_layers_mₑ": 0.3, "hole_density_of_states_mass_mₑ": 0.79, "effective_density_of_valence_states_at_300_K_per_cm3": 1.8e+19, "valence_top_at": "Γ", "distance_to_the_next_valence_band_eV": 0.24}, "structure": {"cell": {"a": 7.294, "b": 9.621, "c": 11.849, "alpha": 100.77, "beta": 100.16, "gamma": 103.02}, "sites": [["Ag", "2i", 0.1924, 0.2875, 0.0147], ["As", "2i", 0.0286, 0.8417, 0.8521], ["As", "2i", 0.0717, 0.4476, 0.7337], ["As", "2i", 0.1133, 0.6505, 0.1314], ["As", "2i", 0.1239, 0.235, 0.359], ["As", "2i", 0.1713, 0.8244, 0.5684], ["As", "2i", 0.1852, 0.0826, 0.6442], ["As", "2i", 0.1758, 0.5001, 0.4099], ["As", "2i", 0.255, 0.6874, 0.8602], ["As", "2i", 0.2657, 0.0859, 0.8553], ["As", "2i", 0.2637, 0.8866, 0.2731], ["As", "2i", 0.388, 0.5484, 0.1298], ["As", "2i", 0.4248, 0.7699, 0.7145], ["As", "2i", 0.4348, 0.997, 0.1397], ["As", "2i", 0.4741, 0.5656, 0.3386], ["As", "2i", 0.4869, 0.1705, 0.5864]], "relaxed_in": "r²SCAN+rVV10", "starting_structure": "a guess, made by putting other elements into another crystal's structure, and relaxing or resizing it with learned potentials"}, "ground_state": {"method": "r²SCAN+rVV10", "program": "dft", "energy_above_hull_meV_per_atom": 24, "magnetic_order": "none"}, "notes_on_the_results": {"notes": ["The remaining notes are on the crystal's structure and ground state.", "At its size, the gap in r²SCAN+rVV10 is typically 20 to 40% too narrow, by our tests, and can be under half the real one."]}, "run_times": {"this_property": ["r²SCAN+rVV10 single point with band energies, 6 runs (32 atoms, 40 k-points): from 45 s (bands at 43 k-points) to 3.4 min (bands at 269 k-points) on 16 vCPUs, summing to 14 min.", "BoltzTraP2, band interpolation and Boltzmann transport (32 atoms, 6 bands, 707 irreducible k-points): 22 s on 4 vCPUs (AMD EPYC).", "Together these used 3.7 vCPU-hours."]}}